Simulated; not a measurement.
{"material": "amorphous Sb₂₅Ge₁₀Se₅₁.₄S₁₃.₇", "family": "chalcogenide glasses", "design": {"Ge": 10, "As": 0, "Sb": 25, "Si": 0, "Ga": 0, "chalcogens": {"Se": 79, "S": 21}}, "nominal_atomic_percent": {"Sb": 25, "Ge": 10, "Se": 51.35, "S": 13.65}, "method": "One small cell of this glass. Two learned potentials were used, both NEPs fitted to r²SCAN-D3. The second is the first, fitted further with 1,739 structures of Sb with S, Se or Te. The second quenched this cell from the melt, at the density of its own larger glasses. The first's quench, which is also among the runs, only gave the glass's own record its density. r²SCAN-D3 in the DFT code relaxed the atoms without spin, with the volume held, and HSE06 was run on the result. A gap lies between a cell's highest filled and lowest empty levels at Γ. The gap without tail states leaves about four orbitals per hundred atoms out of each band. The formation energy is from the elements' crystals, with no correction. The quench is many orders of magnitude faster than any real melt's, and the glass has no hydrogen or pores, so a deposited film may be denser or lighter. This composition may crystallise or unmix when it is really melted. The potentials' structures are approximate, which can leave the gaps a little too narrow, and the second's haven't been compared with measurements.", "check_against_measurements": "None of these values has been checked against measurements.", "atoms_in_the_cell": {"Ge": 8, "S": 11, "Sb": 20, "Se": 41}, "shows_crystalline_order": false, "formation_energy_ev_per_atom": -0.194, "r2scan_gap_ev": null, "r2scan_gap_without_tail_states_ev": 1.865, "hse06_gap_ev": null, "hse06_gap_without_tail_states_ev": 2.346, "relaxation": {"converged": true, "largest_force_left_ev_per_angstrom": 0.062}, "structure_from_the_learned_potential": {"cubic_cell_side_angstrom": 13.488, "positions_angstrom": {"Ge": [[13.417, 0.218, 0.038], [3.964, 9.124, 7.483], [9.494, 12.68, 6.883], [7.789, 4.781, 6.031], [5.447, 8.884, 10.104], [10.782, 4.675, 11.915], [5.943, 8.347, 13.432], [5.043, 2.468, 9.543]], "S": [[0.523, 2.354, 0.169], [5.173, 6.769, 1.406], [5.706, 7.197, 11.535], [13.057, 9.759, 11.116], [5.951, 8.27, 8.014], [7.718, 11.648, 6.044], [6.114, 3.669, 11.093], [8.94, 5.933, 11.758], [12.66, 12.982, 2.031], [9.898, 8.57, 9.436], [1.609, 0.859, 7.429]], "Sb": [[3.337, 8.424, 3.764], [10.573, 0.691, 2.702], [0.467, 9.443, 1.302], [0.571, 4.085, 10.536], [8.348, 6.433, 3.231], [9.229, 10.429, 4.535], [12.627, 8.402, 5.345], [6.618, 12.636, 2.066], [8.636, 1.536, 9.074], [5.2, 12.077, 11.923], [0.746, 11.918, 10.828], [10.707, 6.563, 8.209], [12.025, 3.197, 7.106], [13.44, 5.197, 2.377], [11.85, 10.012, 8.95], [1.996, 2.809, 5.911], [3.945, 3.78, 12.287], [9.976, 8.001, 12.581], [5.065, 2.644, 3.155], [1.812, 1.661, 2.283]], "Se": [[7.285, 1.268, 3.388], [5.227, 10.107, 4.472], [1.465, 7.054, 1.339], [9.231, 11.921, 2.258], [4.602, 3.942, 7.645], [6.2, 2.974, 6.215], [13.062, 1.068, 8.273], [2.745, 5.545, 10.812], [11.269, 11.687, 5.61], [10.151, 7.651, 5.892], [4.124, 1.281, 1.107], [8.425, 5.124, 8.276], [13.091, 2.46, 4.802], [11.112, 3.035, 10.264], [4.078, 11.147, 6.245], [2.395, 4.153, 2.798], [7.163, 13.282, 13.121], [11.555, 8.982, 2.363], [12.657, 6.094, 11.514], [3.082, 1.828, 10.758], [9.615, 12.61, 9.252], [9.996, 1.582, 0.3], [3.579, 1.046, 4.654], [11.004, 6.894, 1.367], [6.174, 0.501, 8.846], [6.942, 10.602, 10.713], [13.381, 8.187, 7.915], [13.364, 5.946, 4.864], [12.152, 13.265, 11.607], [2.723, 7.587, 6.176], [9.374, 1.559, 6.531], [10.527, 3.842, 0.677], [9.363, 4.284, 4.326], [1.532, 10.302, 3.512], [6.755, 5.238, 1.461], [6.58, 6.594, 5.127], [4.495, 10.219, 0.184], [0.523, 4.734, 8.007], [1.809, 12.261, 13.17], [3.176, 9.49, 9.713], [8.085, 9.016, 0.677]]}}, "structure_relaxed_by_dft": {"cubic_cell_side_angstrom": 13.488, "positions_angstrom": {"Ge": [[0.002, 0.05, 0.154], [3.882, 9.173, 7.295], [9.418, 12.814, 6.986], [7.414, 5.107, 6.169], [5.532, 8.889, 9.774], [10.78, 4.427, 11.882], [6.178, 8.284, 13.06], [4.934, 2.36, 9.809]], "S": [[0.605, 2.16, 0.414], [5.424, 6.838, 1.146], [5.996, 7.185, 11.129], [13.306, 9.688, 11.15], [5.898, 8.277, 7.666], [7.664, 11.667, 6.252], [6.071, 3.528, 11.352], [9.165, 5.961, 11.565], [12.61, 12.628, 2.007], [9.981, 8.761, 9.731], [1.836, 0.875, 7.503]], "Sb": [[3.369, 8.803, 3.528], [10.65, 0.537, 2.642], [0.192, 9.377, 1.309], [0.618, 3.742, 10.408], [8.129, 6.519, 3.203], [9.097, 10.557, 4.61], [12.629, 8.315, 5.466], [6.39, 12.95, 1.814], [8.469, 1.673, 9.224], [5.251, 12.061, 11.61], [0.96, 11.878, 10.887], [10.489, 6.657, 8.395], [12.158, 2.995, 7.015], [13.461, 5.144, 2.423], [12.042, 10.009, 9.074], [2.193, 2.837, 6.024], [3.868, 3.906, 12.403], [10.351, 7.86, 12.517], [5.308, 2.846, 3.484], [2.072, 1.588, 2.42]], "Se": [[7.479, 1.41, 3.118], [4.983, 10.65, 4.463], [1.414, 7.074, 1.428], [9.091, 11.931, 2.251], [4.438, 4.015, 8.072], [6.127, 3.127, 6.605], [13.261, 1.0, 8.349], [2.718, 5.357, 10.551], [11.133, 11.888, 5.592], [10.084, 7.885, 6.12], [4.478, 1.578, 1.25], [8.074, 5.6, 8.383], [13.316, 2.286, 4.789], [10.982, 2.876, 10.181], [3.911, 11.362, 6.418], [2.496, 4.117, 2.811], [7.165, 13.309, 12.85], [11.37, 8.745, 2.509], [12.848, 5.555, 11.956], [3.088, 1.713, 11.147], [9.728, 12.842, 9.323], [10.245, 1.298, 0.192], [3.858, 1.099, 4.851], [10.966, 6.611, 1.572], [5.952, 0.423, 9.0], [6.934, 10.711, 10.215], [13.341, 8.046, 8.032], [13.115, 5.814, 4.931], [12.391, 13.302, 11.602], [2.659, 7.764, 5.821], [9.075, 1.632, 6.663], [9.844, 3.597, 0.474], [9.043, 4.469, 4.555], [1.414, 10.486, 3.312], [6.956, 5.227, 1.218], [6.098, 6.579, 4.876], [4.643, 10.041, 13.383], [0.462, 4.675, 7.969], [1.902, 12.095, 13.308], [3.178, 9.271, 9.585], [8.329, 9.108, 0.113]]}}, "notes_on_the_results": {"why_null": "Values of r2scan_gap_ev and hse06_gap_ev that aren't known to be sound are left out."}, "run_times": ["the first learned potential's quench at 0.5 K/ps in LAMMPS, 4 melts to a run, 4 runs (399 to 401 atoms): 5,250 to 5,300 s each on 4 vCPUs (AMD EPYC).", "the second learned potential's quench at 0.5 K/ps in LAMMPS, 16 melts to a run: 8,022 s on 16 vCPUs (AMD EPYC).", "the second learned potential's quench of small cells in LAMMPS, 6 cells to a run: 122 s on 8 vCPUs (AMD EPYC).", "r²SCAN-D3 relaxation of the atoms in the DFT code, 6 cells to a run: 381 s on 16 vCPUs (Intel Xeon).", "HSE06 single point, 6 cells to a run: 488 s on 16 vCPUs (Intel Xeon).", "r²SCAN-D3 single point, 6 cells to a run: 83 s on 16 vCPUs (Intel Xeon)."]}